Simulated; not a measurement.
{"formula": "KDySiS4", "space_group": "P2_1", "property": "effective masses", "method": {"name": "r²SCAN without spin–orbit coupling or phonons, as the bare bands' conductivity masses, averaged over each edge's carriers at 300 K", "program": "Our DFT code and BoltzTraP2 26.3.1", "known_error": "We have no test with 4f electrons in the core, and in our tests against HSE06 with spin–orbit coupling, r²SCAN's mean masses were 8% off for the electrons of 12 semiconductors and 13% off for the holes of nine, which were mostly too light."}, "notes": ["A carrier's mass is the harmonic mean over directions.", "The distance to the next band is the least at one k-point, among the states within 0.1 eV of the edge.", "Real 4f levels, which are left out, can lie within the gap, and then take the place of a band edge.", "Coordinates of k are in the reciprocal axes of the conventional cell.", "The remaining notes are on the crystal's structure and ground state.", "Dy is calculated as trivalent, with its 4f electrons held in the core, so their moment and levels are left out. Its PAW file is pslibrary's, regenerated with an added f projector that was set by agreement with VASP.", "The gap in r²SCAN is usually too narrow, but the 4f levels that are left out, above all Pr's and Tb's, can really lie inside a wide gap, and make the real one narrower still."], "values": {"electron_mass_mₑ": 1.4, "electron_masses_by_direction_mₑ": {"along b": 0.88, "at 4° from a": 1.1, "at 4° from the normal to the ab plane": 7.5}, "electron_density_of_states_mass_mₑ": 2.3, "effective_density_of_conduction_states_at_300_K_per_cm3": 8.8e+19, "conduction_bottom_at": "near k = (0.44, 0, −0.14)", "distance_to_the_next_conduction_band_eV": 0.39, "hole_mass_mₑ": 2.0, "hole_masses_by_direction_mₑ": {"along b": 0.94, "at 8° from [10−1]": 2.8, "at 9° from [101]": 9.6}, "hole_density_of_states_mass_mₑ": 3.7, "effective_density_of_valence_states_at_300_K_per_cm3": 1.8e+20, "valence_top_at": "near k = (0.43, 0, −0.5)", "distance_to_the_next_valence_band_eV": 0.02}, "structure": {"cell": {"a": 6.395, "b": 6.61, "c": 8.591, "beta": 107.43}, "sites": [["K", "2a", 0.2316, 0, 0.4351], ["Dy", "2a", 0.2708, 0.0213, 0.9501], ["Si", "2a", 0.2781, 0.4843, 0.1747], ["S", "2a", 0.079, 0.4297, 0.9322], ["S", "2a", 0.0808, 0.4852, 0.3305], ["S", "2a", 0.4755, 0.7492, 0.2013], ["S", "2a", 0.4807, 0.7524, 0.7789]], "relaxed_in": "r²SCAN", "starting_structure": "a guess, made by putting other elements into another crystal's structure, and relaxing or resizing it with learned potentials"}, "ground_state": {"method": "r²SCAN", "program": "our DFT code", "energy_above_hull_meV_per_atom": 0, "magnetic_order_without_4f_moments": "none"}, "run_times": {"this_property": ["Our DFT code, r²SCAN single point with band energies, 6 runs (14 atoms, 30 k-points): from 8 s (bands at 53 k-points) to 52 s (bands at 320 k-points) on 16 vCPUs, summing to 3.2 min.", "Our DFT code, r²SCAN single point with band energies (14 atoms, 30 k-points, bands at 2 k-points): 28 s on 4 vCPUs (Intel Xeon).", "BoltzTraP2, band interpolation and Boltzmann transport (14 atoms, 7 bands, 698 irreducible k-points): 26 s on 4 vCPUs (Intel Xeon).", "Together these used 55 vCPU-minutes."]}}